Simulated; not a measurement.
{"series": "Wet etching by H₃PO₄ with H₃O⁺, with 3 further water molecules: B–OSi(OH)₃, with OH or F on the centre", "what_changes": "the number of F groups on the centre", "about": "These values are gathered from the members' own records, and the series may have further members that aren't given here. A pair of members is compared in the methods that have both. The methods disagree on it if two put it in opposite orders, each by more than any stated margin, and it's otherwise too close to tell if one is within that margin. Signs are counted likewise. A percentage is null where the mean size is within the margin. Agreement between methods doesn't show that they're right.", "quantities": [{"quantity": "the free-energy barrier at 25 °C, in kJ/mol, as the largest rise from the separate reactants, their complex or an intermediate", "methods_and_checks": ["Each cluster is a free molecule, whose name gives the bond that breaks after a dash, or as atoms 1 and 2 of its SMILES, and one step's rate isn't a film's etch rate. The functionals' values are def2-TZVPD single points by PySCF 2.15.1, in SMD water unless another continuum is named, on B3LYP-D4's structures, which a learned potential proposed, and with B3LYP-D4's vibrations. Any CCSD(T) is Psi4 1.11's DLPNO, with MP2's correction to the basis limit and ωB97M-V's solvation. The separate reactants are the cluster alone, and the etchant with its waters, each at 1 mol/L but for water, which is pure. Every method's barrier is along the path whose top is the lowest found by ωB97M-V, though it may start from a minimum beside that path, and every method's highest free energy is on that same path, which needn't be the lowest by the other methods. These calculations missed their check against measurements. ωB97M-V's barriers are 13 kJ/mol (17%) off on average for molecules in water, and order 49 of 53 clearly different pairs rightly, but its differences are about as far off as the measured ones are large. Against films' etch rates it's 27 kJ/mol (30%) off for Si, Ge and their compounds, and 44 (54%) too low for metals' oxides. It orders only 24 of 35 clear pairs of films rightly, and wrongly makes nitride faster than silica in dilute HF, and Ge slower than Si in H₂O₂.", "The etchant's parts start together, and the cost of bringing them together from a dilute bath is left out."], "members": [{"member": "B(OH)₂–OSi(OH)₃", "note": "Associative. Its zero leaves out the coming together of H₃PO₄ and H₃O⁺ from a dilute bath, whose free energy is +10 kJ/mol by ωB97M-V at 1 mol/L, from three waters round each.", "ωB97M-V": 68.7, "PBE0-D3(BJ)": 62.4, "r²SCAN-D4": 61.2, "LC-ωPBE-D3(BJ)": 69.3, "ωB97M-V in C-PCM": 84.1}, {"member": "B(OH)F–OSi(OH)₃", "note": "Associative. Its zero leaves out the coming together of H₃PO₄ and H₃O⁺ from a dilute bath, whose free energy is +10 kJ/mol by ωB97M-V at 1 mol/L, from three waters round each.", "ωB97M-V": 58.7, "PBE0-D3(BJ)": 56.7, "r²SCAN-D4": 54.2, "LC-ωPBE-D3(BJ)": 63.1, "ωB97M-V in C-PCM": 64.1}, {"member": "BF₂–OSi(OH)₃", "note": "Associative. Its zero leaves out the coming together of H₃PO₄ and H₃O⁺ from a dilute bath, whose free energy is +10 kJ/mol by ωB97M-V at 1 mol/L, from three waters round each.", "ωB97M-V": 51.5, "PBE0-D3(BJ)": 54.0, "r²SCAN-D4": 51.2, "LC-ωPBE-D3(BJ)": 56.2, "ωB97M-V in C-PCM": 57.8}], "agreement": {"margin": 4.0, "all methods": {"on_each_member's_sign": {"agree": 3, "disagree": 0}, "on_each_pair's_order": {"agree": 2, "disagree": 0, "too_close_to_tell": 1}}, "PBE0-D3(BJ) against ωB97M-V": {"on_each_member's_sign": {"agree": 3, "disagree": 0}, "on_each_pair's_order": {"agree": 2, "disagree": 0, "too_close_to_tell": 1}, "mean_difference": -1.93, "mean_absolute_difference_as_percent_of_the_mean_size": 6.0, "mean_absolute_difference_in_changes_between_members_as_percent_of_their_mean_size": 51.2}, "r²SCAN-D4 against ωB97M-V": {"on_each_member's_sign": {"agree": 3, "disagree": 0}, "on_each_pair's_order": {"agree": 2, "disagree": 0, "too_close_to_tell": 1}, "mean_difference": -4.1, "mean_absolute_difference_as_percent_of_the_mean_size": 6.9, "mean_absolute_difference_in_changes_between_members_as_percent_of_their_mean_size": 41.9}, "LC-ωPBE-D3(BJ) against ωB97M-V": {"on_each_member's_sign": {"agree": 3, "disagree": 0}, "on_each_pair's_order": {"agree": 3, "disagree": 0}, "mean_difference": 3.23, "mean_absolute_difference_as_percent_of_the_mean_size": 5.4, "mean_absolute_difference_in_changes_between_members_as_percent_of_their_mean_size": 23.8}, "ωB97M-V in C-PCM against ωB97M-V": {"on_each_member's_sign": {"agree": 3, "disagree": 0}, "on_each_pair's_order": {"agree": 3, "disagree": 0}, "mean_difference": 9.03, "mean_absolute_difference_as_percent_of_the_mean_size": 15.1, "mean_absolute_difference_in_changes_between_members_as_percent_of_their_mean_size": 58.1}}}, {"quantity": "the path's highest free energy above the separate reactants at 25 °C, in kJ/mol", "methods_and_checks": ["Each cluster is a free molecule, whose name gives the bond that breaks after a dash, or as atoms 1 and 2 of its SMILES, and one step's rate isn't a film's etch rate. The functionals' values are def2-TZVPD single points by PySCF 2.15.1, in SMD water unless another continuum is named, on B3LYP-D4's structures, which a learned potential proposed, and with B3LYP-D4's vibrations. Any CCSD(T) is Psi4 1.11's DLPNO, with MP2's correction to the basis limit and ωB97M-V's solvation. The separate reactants are the cluster alone, and the etchant with its waters, each at 1 mol/L but for water, which is pure. Every method's barrier is along the path whose top is the lowest found by ωB97M-V, though it may start from a minimum beside that path, and every method's highest free energy is on that same path, which needn't be the lowest by the other methods. These calculations missed their check against measurements. ωB97M-V's barriers are 13 kJ/mol (17%) off on average for molecules in water, and order 49 of 53 clearly different pairs rightly, but its differences are about as far off as the measured ones are large. Against films' etch rates it's 27 kJ/mol (30%) off for Si, Ge and their compounds, and 44 (54%) too low for metals' oxides. It orders only 24 of 35 clear pairs of films rightly, and wrongly makes nitride faster than silica in dilute HF, and Ge slower than Si in H₂O₂.", "The etchant's parts start together, and the cost of bringing them together from a dilute bath is left out."], "members": [{"member": "B(OH)₂–OSi(OH)₃", "ωB97M-V": 68.7, "PBE0-D3(BJ)": 62.4, "r²SCAN-D4": 61.2, "LC-ωPBE-D3(BJ)": 69.3, "ωB97M-V in C-PCM": 84.1}, {"member": "B(OH)F–OSi(OH)₃", "ωB97M-V": 58.7, "PBE0-D3(BJ)": 56.7, "r²SCAN-D4": 54.2, "LC-ωPBE-D3(BJ)": 63.1, "ωB97M-V in C-PCM": 64.1}, {"member": "BF₂–OSi(OH)₃", "ωB97M-V": 44.2, "PBE0-D3(BJ)": 40.9, "r²SCAN-D4": 35.9, "LC-ωPBE-D3(BJ)": 49.5, "ωB97M-V in C-PCM": 57.8}], "agreement": {"margin": 4.0, "all methods": {"on_each_member's_sign": {"agree": 3, "disagree": 0}, "on_each_pair's_order": {"agree": 3, "disagree": 0}}, "PBE0-D3(BJ) against ωB97M-V": {"on_each_member's_sign": {"agree": 3, "disagree": 0}, "on_each_pair's_order": {"agree": 3, "disagree": 0}, "mean_difference": -3.87, "mean_absolute_difference_as_percent_of_the_mean_size": 6.8, "mean_absolute_difference_in_changes_between_members_as_percent_of_their_mean_size": 17.6}, "r²SCAN-D4 against ωB97M-V": {"on_each_member's_sign": {"agree": 3, "disagree": 0}, "on_each_pair's_order": {"agree": 3, "disagree": 0}, "mean_difference": -6.77, "mean_absolute_difference_as_percent_of_the_mean_size": 11.8, "mean_absolute_difference_in_changes_between_members_as_percent_of_their_mean_size": 15.5}, "LC-ωPBE-D3(BJ) against ωB97M-V": {"on_each_member's_sign": {"agree": 3, "disagree": 0}, "on_each_pair's_order": {"agree": 3, "disagree": 0}, "mean_difference": 3.43, "mean_absolute_difference_as_percent_of_the_mean_size": 6.0, "mean_absolute_difference_in_changes_between_members_as_percent_of_their_mean_size": 19.2}, "ωB97M-V in C-PCM against ωB97M-V": {"on_each_member's_sign": {"agree": 3, "disagree": 0}, "on_each_pair's_order": {"agree": 3, "disagree": 0}, "mean_difference": 11.5, "mean_absolute_difference_as_percent_of_the_mean_size": 20.0, "mean_absolute_difference_in_changes_between_members_as_percent_of_their_mean_size": 40.8}}}]}